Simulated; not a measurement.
{"material": "amorphous Si₇₉Mg₁₁Ti₁₀ oxide", "family": "silicate, aluminate and oxynitride glasses", "design": {"Al": 0, "Mg": 11, "Sr": 0, "La": 0, "Y": 0, "Sc": 0, "Ta": 0, "Ti": 10, "nitrogen": 0}, "nominal_atomic_percent": {"Si": 27.34, "Mg": 3.81, "Ti": 3.46, "O": 65.4}, "method": "One small cell of this glass, which a learned potential quenched from the melt. r²SCAN in the DFT code relaxed the atoms without spin, in a cell whose volume the potential had set, and HSE06 was run on the result. A gap lies between a cell's highest filled and lowest empty levels at Γ, so tail and defect states count. The formation energy is from the elements' crystals and O₂ and N₂ molecules, with no correction. The quench is many orders of magnitude faster than any real melt's, and the glass has no hydrogen or pores, so a deposited film may be denser or lighter. This composition may crystallise or unmix when it is really melted.", "check_against_measurements": "None of these values has been checked against measurements.", "atoms_in_the_cell": {"Mg": 3, "O": 53, "Si": 22, "Ti": 3}, "shows_crystalline_order": false, "formation_energy_ev_per_atom": -2.917, "r2scan_gap_ev": 2.566, "hse06_gap_ev": 3.85, "relaxation": {"converged": true, "steps": 11, "energy_change_ev": -0.24, "largest_force_left_ev_per_angstrom": 0.05}, "structure_from_the_learned_potential": {"cubic_cell_side_angstrom": 10.633, "positions_angstrom": {"Mg": [[2.874, 2.668, 6.9], [2.034, 9.905, 8.359], [2.136, 7.402, 9.891]], "O": [[0.387, 9.683, 7.03], [9.909, 4.236, 1.678], [4.523, 3.886, 7.56], [2.812, 4.606, 2.922], [6.246, 8.733, 4.368], [5.545, 0.343, 3.238], [1.878, 5.865, 8.747], [10.019, 10.465, 1.164], [3.501, 8.596, 8.788], [9.877, 8.684, 3.02], [1.372, 2.607, 5.678], [8.84, 9.547, 9.718], [2.86, 7.671, 1.197], [0.488, 4.521, 6.894], [8.656, 9.933, 5.846], [1.22, 2.885, 0.493], [1.284, 10.402, 4.386], [7.438, 1.682, 5.527], [5.211, 7.309, 10.207], [7.652, 9.657, 2.161], [8.961, 3.628, 6.486], [1.038, 6.84, 3.525], [10.456, 4.472, 9.631], [4.964, 10.237, 10.083], [9.047, 0.601, 3.573], [6.073, 6.023, 3.665], [5.229, 3.74, 2.778], [6.487, 4.189, 5.8], [5.308, 8.696, 1.916], [2.624, 0.678, 7.039], [6.07, 4.871, 9.401], [4.997, 2.32, 9.587], [4.311, 1.427, 1.21], [3.939, 3.864, 5.168], [7.774, 4.062, 3.044], [7.747, 6.995, 9.849], [1.727, 3.067, 8.597], [10.209, 3.88, 4.29], [6.443, 8.843, 8.563], [3.417, 1.961, 3.529], [9.199, 6.172, 3.421], [6.899, 2.797, 7.929], [6.517, 5.543, 1.167], [0.889, 9.066, 9.888], [9.992, 1.542, 5.844], [2.72, 0.98, 9.828], [10.068, 7.711, 5.44], [0.176, 0.914, 9.565], [1.307, 5.612, 0.874], [3.188, 10.056, 2.505], [4.838, 6.242, 6.101], [3.669, 7.511, 3.537], [8.85, 8.068, 7.648]], "Si": [[5.003, 8.736, 9.374], [7.97, 8.375, 8.968], [1.403, 1.971, 9.799], [3.726, 8.559, 2.243], [8.736, 0.762, 5.159], [4.304, 1.046, 10.301], [10.309, 10.077, 10.238], [10.489, 3.35, 5.832], [3.826, 3.522, 3.558], [9.206, 10.03, 2.484], [10.177, 7.376, 3.881], [4.088, 0.783, 2.657], [0.964, 4.626, 8.42], [5.667, 3.482, 8.716], [9.311, 4.568, 3.154], [7.486, 3.054, 6.428], [0.384, 4.312, 0.53], [6.399, 6.19, 10.32], [9.706, 8.863, 6.516], [4.986, 4.635, 6.147], [6.424, 4.821, 2.618], [6.265, 9.55, 2.943]], "Ti": [[5.22, 7.243, 4.587], [1.166, 0.601, 5.822], [2.208, 6.219, 2.365]]}}, "structure_relaxed_by_dft": {"cubic_cell_side_angstrom": 10.633, "positions_angstrom": {"Mg": [[2.852, 2.625, 7.076], [2.012, 9.883, 8.338], [2.122, 7.419, 9.868]], "O": [[0.38, 9.734, 7.052], [9.87, 4.315, 1.745], [4.527, 3.882, 7.481], [2.88, 4.651, 2.903], [6.221, 8.666, 4.379], [5.515, 0.28, 3.274], [1.9, 5.833, 8.814], [9.995, 10.405, 1.161], [3.478, 8.563, 8.755], [9.892, 8.716, 3.095], [1.44, 2.648, 5.763], [8.806, 9.522, 9.712], [2.832, 7.673, 1.186], [0.491, 4.563, 6.943], [8.714, 9.935, 5.766], [1.108, 2.874, 0.569], [1.571, 10.435, 4.508], [7.489, 1.686, 5.538], [5.212, 7.307, 10.173], [7.634, 9.586, 2.185], [9.022, 3.555, 6.621], [0.986, 6.772, 3.505], [10.411, 4.516, 9.686], [4.928, 10.222, 10.036], [9.011, 0.621, 3.525], [5.939, 6.003, 3.556], [5.27, 3.714, 2.606], [6.579, 4.194, 5.85], [5.272, 8.656, 1.942], [2.633, 0.69, 7.154], [6.025, 4.85, 9.386], [4.86, 2.308, 9.468], [4.49, 1.429, 1.172], [4.086, 3.876, 5.044], [7.759, 4.111, 3.099], [7.741, 6.975, 9.753], [1.66, 3.062, 8.688], [10.19, 3.919, 4.362], [6.419, 8.841, 8.515], [3.444, 1.995, 3.42], [9.139, 6.217, 3.519], [6.888, 2.76, 7.948], [6.607, 5.567, 1.114], [0.857, 9.045, 9.858], [10.06, 1.548, 5.745], [2.656, 0.974, 9.973], [10.177, 7.719, 5.493], [0.133, 0.899, 9.591], [1.295, 5.6, 0.907], [3.175, 10.113, 2.35], [4.885, 6.237, 6.071], [3.577, 7.603, 3.56], [8.839, 8.095, 7.603]], "Si": [[4.98, 8.725, 9.317], [7.95, 8.38, 8.911], [1.341, 1.956, 9.881], [3.675, 8.588, 2.218], [8.781, 0.782, 5.126], [4.268, 1.035, 10.28], [10.28, 10.049, 10.225], [10.543, 3.341, 5.888], [3.901, 3.543, 3.464], [9.179, 10.016, 2.49], [10.178, 7.388, 3.935], [4.123, 0.787, 2.599], [0.925, 4.645, 8.48], [5.634, 3.463, 8.668], [9.298, 4.62, 3.233], [7.546, 3.028, 6.475], [0.324, 4.323, 0.575], [6.403, 6.19, 10.263], [9.738, 8.897, 6.514], [5.054, 4.628, 6.087], [6.438, 4.828, 2.54], [6.243, 9.493, 2.959]], "Ti": [[5.143, 7.217, 4.53], [1.229, 0.614, 5.891], [2.188, 6.222, 2.355]]}}, "run_times": ["a learned potential's quench at 7 K/ps in LAMMPS, 4 melts to a run, 4 runs (399 atoms): 4,146 to 4,290 s each on 4 vCPUs (AMD EPYC).", "a learned potential's quench of 6 small cells in LAMMPS (81 atoms): 282 s on 4 vCPUs (AMD EPYC).", "r²SCAN relaxation, 6 runs (78 to 81 atoms): 27 to 182 s each on 16 vCPUs (AMD EPYC, Intel Xeon).", "r²SCAN single point, 6 runs (78 to 81 atoms): 6 to 9 s each on 16 vCPUs (AMD EPYC, Intel Xeon).", "HSE06 single point, 6 runs (78 to 81 atoms): 14 to 37 s each on 16 vCPUs (AMD EPYC, Intel Xeon)."]}